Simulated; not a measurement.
{"material": "P6/mmm LaGa₂(10-11) on Pnma Sb₂Se₃(100)", "family": "metals on semiconductors and insulators", "design": {"substrate": "Sb2Se3", "film": "LaGa2", "fit": 1}, "method": "One abrupt interface between two stoichiometric slabs in vacuum, at 0 K, with the film strained to the substrate. Indices are on the axes of each space group's standard setting. Each crystal was relaxed beforehand in r²SCAN+rVV10 in VASP. The learned potential PET-MAD ranked its faces and endings, and with D3 chose the arrangement, and but for magnetic metals and some other magnets set the film's thinning and inner displacements and each slab's far face, which DFT holds as they are. r²SCAN+rVV10 in our DFT code (PAW, 480 eV, dipole correction) relaxed up to 6 Å on each side of the interface, and the same atoms of each slab alone, for up to three pairs of endings. The values are those of the pair with the highest work of separation less the cost of its two cuts, which is the potential's less what the bare slabs gain in DFT. Band edges are those of the unstrained bulk crystals in HSE06, plus any spin–orbit shift from r²SCAN in VASP, lined up by the atoms' potentials in each slab's middle, and followed to the interface along any field there.", "check_against_measurements": {"summary": "The barriers were compared with published measurements on 249 pairs, whatever face was measured and with a pair's two barriers related by its measured gap, and were 0.45 eV off for electrons and 0.53 for holes (root mean square), with the largest misses on wide gaps. Their differences between two substrates under one metal beat predicting none, though for electrons only narrowly without the gaps of over 5 eV, but those between two metals on one substrate didn't: they were 0.44 eV off against 0.38, though 70% of those measured at 0.2 eV or more had the right sign. The works were compared with those of 62 pairs, mostly from liquid drops on ceramics or glass and then raised by 28% (the median by which the solid metals' calculated surface energies exceed their liquids' measured surface tensions), and were 0.76 J/m² too high on average, most of all on nitrides, SiC and diamond, and their differences were worse than predicting none (1.04 against 0.54 J/m²). The dipole is unchecked. Where two metals' barriers were calculated to differ by 0.65 eV or more, the measured difference was typically a third of that, so a ranking of metals is the calculation's, and may not hold in real contacts. The 25 electron barriers that were calculated at 0.6 eV or less, with 1.5 eV or more for holes, were 0.5 eV too low on average. About a fifth of the library was added after this comparison: most of its magnets, ordered alloys and semimetals, every crystal of over 24 atoms, and those with Pr, Nd or a noble gas. Eleven electron barriers with those metals, seven of them Cr's, were then 0.77 eV off, or 0.43 without Cr on BN, which was 2.2 eV too low. Three more were stopped unfinished.", "properties": {"electron barrier": {"bar": "missed, with an error in a change of substrate of 0.63 eV, against a bar of 0.40 and 1.31 for predicting no change", "least_change_taken_as_resolved": "0.65 eV"}, "hole barrier": {"bar": "missed, with an error in a change of substrate of 0.80 eV, against a bar of 0.40 and 1.71 for predicting no change", "least_change_taken_as_resolved": "0.8 eV"}}, "failed": {"a barrier's change between two metals on one substrate": "an error of 0.44 eV, against a bar of 0.40 and 0.38 for predicting no change", "work of separation": "an error in a change of 1.04 J/m², against a bar of 0.45 and 0.54 for predicting no change"}}, "known_limit": "Against measurements of liquid metals on crystals with a gap, this method's works of separation did worse than predicting no change. They are those of ideal, clean faces, and can be many times the measured ones, above all on diamond, SiC and nitrides.", "warnings": ["Nothing tests how far the two crystals would react in time, or whether this interface could be grown. Other faces, endings or oxygen contents can give very different values."], "caution": "Some of these results are doubtful; see the notes after them.", "substrate": {"formula": "Sb2Se3", "space_group": "Pnma", "lattice_lengths_A": [11.993, 3.991, 11.636], "face": "(100)", "cells_in_the_ending": 1, "outer_planes_before_relaxing": "Se, SbSe at 0.9 Å, SbSe at 2.0 Å, SbSe at 3.0 Å", "on_the_relaxed_bare_face": "each element's outermost atom lies at a depth of 0.0 Å for Se and 0.9 Å for Sb", "hse06_gap_eV": 1.34, "r2scan_rvv10_gap_without_spin_orbit_coupling_eV": 1.12, "spin_orbit_coupling_included": true, "bare_ionisation_energy_eV": 5.47, "bare_electron_affinity_eV": 4.13}, "film": {"formula": "LaGa2", "space_group": "P6/mmm", "lattice_lengths_A": [4.283, 4.283, 4.457], "face": "(10-11)", "cells_in_the_ending": 1, "outer_planes_before_relaxing": "Ga, La at 0.5 Å, Ga at 1.0 Å, Ga at 2.9 Å", "on_the_relaxed_bare_face": "each element's outermost atom lies at a depth of 0.0 Å for Ga and 0.3 Å for La", "note": "The lattice lengths are the unstrained crystal's, and the bare levels the strained film's.", "bare_work_function_eV": 3.64}, "fit": "6 cells of LaGa₂(10-11) on 3 of Sb₂Se₃(100), with [2-1-1-3] along [010], in 139.3 Å² and 210 atoms; the film is strained by −1.9% and −4.6% in the plane and +2.5% along its normal", "values": {"electron_barrier_eV": 0.22, "hole_barrier_eV": 1.12, "work_of_separation_J_per_m2": 1.11, "shortest_distance_across_A": 2.41, "interface_dipole_eV": -0.71}, "standard_errors": {}, "definitions": {"electron_barrier_eV": "The substrate's conduction edge less the Fermi level.", "hole_barrier_eV": "The Fermi level less the substrate's valence edge.", "work_of_separation_J_per_m2": "The energy to part the interface into two relaxed slabs, with the film still strained.", "shortest_distance_across_A": "The shortest distance between an atom of the substrate and one of the film.", "interface_dipole_eV": "How far joining raises the film's levels against the substrate's, from where a common vacuum level puts them."}, "search": ["the learned potential PET-MAD, with D3's dispersion, relaxed 32 placings, and has a work of separation of 1.15 J/m² for this one", "Sb₂Se₃ ends, before relaxing and in one cell of its face, in Se, SbSe at 0.9 Å, SbSe at 2.0 Å, SbSe at 3.0 Å", "LaGa₂ ends, before relaxing and in one cell of its face, in Ga, La at 0.5 Å, Ga at 1.0 Å, Ga at 2.9 Å"], "other_endings": [], "bonding": "shortest distance across 2.41 Å (Ga–Se, the film's atom first); contacts within 1.17 times their covalent radii and 0.7 Å of both atoms' shortest: Ga–Se 4.3 per nm² at 2.41–2.59 Å, Ga–Sb 2.9 per nm² at 2.77–2.96 Å, La–Se 8.6 per nm² at 2.91–3.27 Å, La–Sb 2.9 per nm² at 3.25–3.42 Å", "structure": {"cell_A": [[-11.974, 0.0, 0.0], [-3.991, -11.636, 0.0], [0.0, 0.0, 50.4]], "symbols": "Se Sb Se Se Sb Sb Se Se Sb Se Se Sb Se Se Sb Sb Se Se Sb Se Se Sb Se Se Sb Sb Se Se Sb Se Se Sb Se Se Sb Sb Se Se Sb Se Se Sb Se Se Sb Sb Se Se Sb Se Se Sb Se Se Sb Sb Se Se Sb Se Se Sb Se Se Sb Sb Se Se Sb Se Se Sb Se Se Sb Sb Se Se Sb Se Se Sb Se Se Sb Sb Se Se Sb Se Se Sb Se Se Sb Sb Se Se Sb Se Se Sb Se Se Sb Sb Se Se Sb Se Se Sb Se Se Sb Sb Se Se Sb Se Ga La Ga Ga La Ga Ga La Ga Ga La Ga Ga La Ga Ga La Ga Ga La Ga Ga La Ga Ga La Ga Ga La Ga Ga La Ga Ga La Ga Ga La Ga Ga La Ga Ga La Ga Ga La Ga Ga La Ga Ga La Ga Ga La Ga Ga La Ga Ga La Ga Ga La Ga Ga La Ga Ga La Ga Ga La Ga Ga La Ga Ga La Ga Ga La Ga Ga La Ga Ga La Ga", "substrate_atoms": 120, "positions_from_the_learned_potential_A": [[-10.98, -9.42, 6.63], [-8.99, -11.11, 7.5], [-8.99, -6.36, 7.44], [-10.98, -1.55, 8.62], [-10.98, -7.59, 8.69], [-8.99, -3.76, 9.61], [-8.98, -10.14, 9.88], [-10.98, -5.22, 10.71], [-10.98, -0.42, 10.95], [-8.98, -2.25, 11.78], [-10.98, -8.07, 12.73], [-8.98, -6.26, 13.51], [-8.98, -11.0, 13.72], [-10.98, -4.33, 14.61], [-10.98, -9.64, 14.89], [-8.98, -2.0, 15.61], [-8.98, -7.3, 15.89], [-10.98, -0.63, 16.78], [-10.98, -5.38, 16.99], [-8.98, -3.57, 17.77], [-10.98, -9.39, 18.73], [-8.98, -11.2, 19.51], [-8.98, -6.45, 19.72], [-10.98, -1.49, 20.61], [-10.98, -7.81, 20.89], [-8.98, -3.82, 21.61], [-8.98, -10.15, 21.89], [-10.98, -5.18, 22.78], [-10.98, -0.44, 22.99], [-8.98, -2.25, 23.77], [-11.09, -8.12, 24.73], [-9.21, -6.11, 25.56], [-8.97, -10.94, 25.73], [-11.1, -4.38, 26.74], [-11.1, -9.48, 26.94], [-9.8, -0.64, 28.29], [-9.05, -7.38, 27.91], [-14.58, -10.01, 29.6], [-11.48, -5.77, 28.87], [-9.06, -4.15, 30.17], [-6.99, -9.42, 6.63], [-5.0, -11.11, 7.5], [-5.0, -6.36, 7.44], [-6.99, -1.55, 8.62], [-6.99, -7.59, 8.69], [-4.99, -3.76, 9.61], [-4.99, -10.14, 9.88], [-6.99, -5.22, 10.71], [-6.99, -0.42, 10.95], [-4.99, -2.25, 11.78], [-6.99, -8.07, 12.73], [-4.99, -6.26, 13.51], [-4.99, -11.0, 13.72], [-6.99, -4.33, 14.61], [-6.99, -9.64, 14.89], [-4.99, -2.0, 15.61], [-4.99, -7.3, 15.89], [-6.99, -0.63, 16.78], [-6.99, -5.38, 16.99], [-4.99, -3.57, 17.77], [-6.99, -9.39, 18.73], [-4.99, -11.2, 19.51], [-4.99, -6.45, 19.72], [-6.99, -1.49, 20.61], [-6.99, -7.81, 20.89], [-4.99, -3.82, 21.61], [-4.99, -10.15, 21.89], [-6.99, -5.18, 22.78], [-6.99, -0.44, 22.99], [-4.99, -2.25, 23.77], [-7.13, -8.0, 24.71], [-5.32, -5.99, 25.43], [-5.11, -11.05, 25.92], [-7.13, -4.41, 26.6], [-7.06, -9.43, 26.85], [-4.93, -1.46, 27.3], [-5.02, -7.53, 27.98], [-7.68, -0.4, 29.83], [-7.14, -5.71, 28.99], [-5.38, -3.38, 29.75], [-14.97, -9.42, 6.63], [-12.98, -11.11, 7.5], [-12.98, -6.36, 7.44], [-2.99, -1.55, 8.62], [-3.0, -7.59, 8.69], [-12.98, -3.76, 9.61], [-12.97, -10.14, 9.88], [-3.0, -5.22, 10.71], [-3.0, -0.42, 10.95], [-1.0, -2.25, 11.78], [-2.99, -8.07, 12.73], [-12.97, -6.26, 13.51], [-12.97, -11.0, 13.72], [-2.99, -4.33, 14.61], [-14.97, -9.64, 14.89], [-1.0, -2.0, 15.61], [-12.97, -7.3, 15.89], [-2.99, -0.63, 16.78], [-2.99, -5.38, 16.99], [-12.97, -3.57, 17.77], [-14.97, -9.39, 18.73], [-12.97, -11.2, 19.51], [-12.97, -6.45, 19.72], [-2.99, -1.49, 20.61], [-2.99, -7.81, 20.89], [-12.97, -3.82, 21.61], [-12.97, -10.15, 21.89], [-2.99, -5.18, 22.78], [-2.99, -0.44, 22.99], [-1.0, -2.25, 23.77], [-3.11, -7.95, 24.49], [-13.23, -6.13, 25.45], [-12.93, -11.19, 26.05], [-3.19, -4.72, 26.81], [-3.32, -9.31, 26.64], [-2.28, -2.24, 26.97], [-13.11, -7.55, 27.76], [-8.16, -10.96, 29.7], [-2.01, -4.6, 29.91], [-0.93, -1.07, 29.94], [-14.04, -8.8, 43.77], [-4.8, -10.01, 43.51], [-13.76, -11.08, 42.91], [-4.7, -7.85, 41.21], [-13.72, -8.91, 40.49], [-4.81, -9.99, 40.03], [-15.16, -10.57, 38.24], [-4.88, -7.77, 37.68], [-13.89, -8.85, 37.13], [-6.25, -9.47, 35.41], [-15.38, -10.47, 34.81], [-5.31, -7.72, 33.94], [-3.41, -8.3, 32.42], [-5.54, -9.66, 30.33], [-14.78, -10.61, 31.95], [-12.71, -4.93, 43.77], [-3.47, -6.13, 43.51], [-12.43, -7.2, 42.91], [-3.37, -3.97, 41.21], [-12.39, -5.03, 40.49], [-3.48, -6.11, 40.03], [-13.83, -6.69, 38.24], [-3.55, -3.89, 37.68], [-12.56, -4.97, 37.13], [-4.95, -5.58, 35.29], [-14.04, -6.67, 34.83], [-3.91, -3.73, 33.99], [-1.95, -4.53, 32.7], [-4.79, -5.67, 31.59], [-13.7, -6.81, 31.53], [-8.05, -8.8, 43.77], [-10.79, -10.01, 43.51], [-7.78, -11.08, 42.91], [-10.69, -7.85, 41.21], [-7.74, -8.91, 40.49], [-10.79, -9.99, 40.03], [-9.18, -10.57, 38.24], [-10.87, -7.77, 37.68], [-7.9, -8.85, 37.13], [-12.3, -9.45, 35.36], [-9.36, -10.47, 34.94], [-10.96, -7.76, 34.32], [-9.46, -8.22, 32.39], [-12.09, -9.51, 31.54], [-8.64, -10.48, 32.0], [-11.38, -1.05, 43.77], [-2.14, -2.25, 43.51], [-11.1, -3.32, 42.91], [-2.04, -0.1, 41.21], [-11.06, -1.15, 40.49], [-2.14, -2.23, 40.03], [-12.5, -2.81, 38.24], [-2.22, -0.01, 37.68], [-11.23, -1.09, 37.13], [-3.6, -1.61, 35.26], [-12.68, -2.71, 34.79], [-6.63, -11.33, 33.76], [-0.64, -0.55, 32.49], [-3.46, -1.72, 31.37], [-12.31, -2.93, 31.66], [-6.72, -4.93, 43.77], [-9.46, -6.13, 43.51], [-6.45, -7.2, 42.91], [-9.36, -3.97, 41.21], [-6.41, -5.03, 40.49], [-9.46, -6.11, 40.03], [-7.85, -6.69, 38.24], [-9.54, -3.89, 37.68], [-6.57, -4.97, 37.13], [-10.98, -5.55, 35.35], [-8.03, -6.64, 34.91], [-9.62, -3.88, 34.25], [-7.88, -4.69, 32.46], [-10.97, -5.6, 31.99], [-7.32, -7.21, 31.88], [-5.39, -1.05, 43.77], [-8.13, -2.25, 43.51], [-5.12, -3.32, 42.91], [-8.03, -0.1, 41.21], [-5.08, -1.15, 40.49], [-8.13, -2.23, 40.03], [-6.52, -2.81, 38.24], [-8.21, -0.01, 37.68], [-5.24, -1.09, 37.13], [-9.61, -1.67, 35.33], [-6.7, -2.77, 34.88], [-12.33, -11.57, 34.17], [-6.47, -0.55, 32.57], [-9.53, -1.75, 31.87], [-6.27, -2.92, 31.94]], "relaxed_positions_A": [[-10.98, -9.42, 6.63], [-8.99, -11.11, 7.5], [-8.99, -6.36, 7.44], [-10.98, -1.55, 8.62], [-10.98, -7.59, 8.69], [-8.99, -3.76, 9.61], [-8.98, -10.14, 9.88], [-10.98, -5.22, 10.71], [-10.98, -0.42, 10.95], [-8.98, -2.25, 11.78], [-10.98, -8.07, 12.73], [-8.98, -6.26, 13.51], [-8.98, -11.0, 13.72], [-10.98, -4.33, 14.61], [-10.98, -9.64, 14.89], [-8.98, -2.0, 15.61], [-8.98, -7.3, 15.89], [-10.98, -0.63, 16.78], [-10.98, -5.38, 16.99], [-8.98, -3.57, 17.77], [-10.98, -9.39, 18.73], [-8.98, -11.2, 19.51], [-8.98, -6.45, 19.72], [-10.98, -1.49, 20.61], [-10.98, -7.81, 20.89], [-8.98, -3.82, 21.61], [-8.98, -10.15, 21.89], [-10.98, -5.18, 22.78], [-10.98, -0.44, 22.99], [-8.98, -2.25, 23.77], [-11.09, -8.19, 24.68], [-9.06, -6.04, 25.61], [-8.85, -10.98, 25.82], [-11.05, -4.41, 26.77], [-11.02, -9.41, 26.93], [-9.88, -0.6, 28.48], [-9.13, -7.56, 27.8], [-14.61, -9.93, 29.63], [-11.49, -5.81, 28.89], [-9.11, -4.06, 30.34], [-6.99, -9.42, 6.63], [-5.0, -11.11, 7.5], [-5.0, -6.36, 7.44], [-6.99, -1.55, 8.62], [-6.99, -7.59, 8.69], [-4.99, -3.76, 9.61], [-4.99, -10.14, 9.88], [-6.99, -5.22, 10.71], [-6.99, -0.42, 10.95], [-4.99, -2.25, 11.78], [-6.99, -8.07, 12.73], [-4.99, -6.26, 13.51], [-4.99, -11.0, 13.72], [-6.99, -4.33, 14.61], [-6.99, -9.64, 14.89], [-4.99, -2.0, 15.61], [-4.99, -7.3, 15.89], [-6.99, -0.63, 16.78], [-6.99, -5.38, 16.99], [-4.99, -3.57, 17.77], [-6.99, -9.39, 18.73], [-4.99, -11.2, 19.51], [-4.99, -6.45, 19.72], [-6.99, -1.49, 20.61], [-6.99, -7.81, 20.89], [-4.99, -3.82, 21.61], [-4.99, -10.15, 21.89], [-6.99, -5.18, 22.78], [-6.99, -0.44, 22.99], [-4.99, -2.25, 23.77], [-6.92, -7.93, 24.77], [-5.31, -5.59, 25.24], [-5.1, -11.17, 25.84], [-7.1, -4.44, 26.65], [-6.94, -9.48, 26.83], [-5.12, -1.47, 27.52], [-4.94, -7.39, 28.87], [-7.7, -0.39, 29.95], [-7.15, -6.11, 29.37], [-5.53, -3.51, 29.84], [-14.97, -9.42, 6.63], [-12.98, -11.11, 7.5], [-12.98, -6.36, 7.44], [-2.99, -1.55, 8.62], [-3.0, -7.59, 8.69], [-12.98, -3.76, 9.61], [-12.97, -10.14, 9.88], [-3.0, -5.22, 10.71], [-3.0, -0.42, 10.95], [-1.0, -2.25, 11.78], [-2.99, -8.07, 12.73], [-12.97, -6.26, 13.51], [-12.97, -11.0, 13.72], [-2.99, -4.33, 14.61], [-14.97, -9.64, 14.89], [-1.0, -2.0, 15.61], [-12.97, -7.3, 15.89], [-2.99, -0.63, 16.78], [-2.99, -5.38, 16.99], [-12.97, -3.57, 17.77], [-14.97, -9.39, 18.73], [-12.97, -11.2, 19.51], [-12.97, -6.45, 19.72], [-2.99, -1.49, 20.61], [-2.99, -7.81, 20.89], [-12.97, -3.82, 21.61], [-12.97, -10.15, 21.89], [-2.99, -5.18, 22.78], [-2.99, -0.44, 22.99], [-1.0, -2.25, 23.77], [-3.02, -8.02, 24.42], [-13.12, -6.28, 25.38], [-13.3, -11.17, 26.1], [-3.26, -4.92, 26.92], [-3.29, -9.42, 26.53], [-2.55, -2.38, 27.09], [-13.09, -7.55, 27.72], [-8.18, -10.74, 29.79], [-1.98, -4.6, 29.93], [-0.81, -0.97, 30.1], [-13.95, -8.81, 43.91], [-4.72, -10.01, 43.65], [-13.68, -11.08, 43.05], [-4.61, -7.86, 41.35], [-13.64, -8.92, 40.63], [-4.72, -10.0, 40.17], [-15.08, -10.58, 38.38], [-4.79, -7.78, 37.82], [-13.8, -8.86, 37.26], [-6.18, -9.48, 35.51], [-15.31, -10.51, 34.87], [-5.18, -7.72, 34.09], [-3.26, -8.32, 32.62], [-5.63, -9.58, 30.7], [-14.79, -10.62, 31.98], [-12.62, -4.93, 43.91], [-3.39, -6.14, 43.65], [-12.35, -7.21, 43.05], [-3.28, -3.98, 41.35], [-12.31, -5.04, 40.63], [-3.39, -6.12, 40.17], [-13.75, -6.7, 38.38], [-3.46, -3.9, 37.82], [-12.47, -4.98, 37.26], [-4.86, -5.58, 35.42], [-13.97, -6.66, 34.93], [-3.89, -3.69, 34.05], [-1.94, -4.53, 32.76], [-4.71, -5.7, 31.67], [-13.64, -6.81, 31.56], [-7.96, -8.81, 43.91], [-10.7, -10.01, 43.65], [-7.69, -11.08, 43.05], [-10.6, -7.86, 41.35], [-7.65, -8.92, 40.63], [-10.71, -10.0, 40.17], [-9.09, -10.58, 38.38], [-10.78, -7.78, 37.82], [-7.81, -8.86, 37.26], [-12.31, -9.42, 35.42], [-9.33, -10.46, 35.07], [-10.83, -7.78, 34.5], [-9.44, -8.25, 32.49], [-12.08, -9.53, 31.65], [-8.65, -10.54, 32.15], [-11.29, -1.05, 43.91], [-2.06, -2.26, 43.65], [-11.02, -3.33, 43.05], [-1.95, -0.1, 41.35], [-10.98, -1.16, 40.63], [-2.06, -2.24, 40.17], [-12.42, -2.82, 38.38], [-2.13, -0.02, 37.82], [-11.14, -1.1, 37.26], [-3.52, -1.65, 35.45], [-12.64, -2.72, 34.87], [-6.64, -11.41, 33.92], [-0.67, -0.57, 32.62], [-3.46, -1.74, 31.09], [-12.33, -2.92, 31.74], [-6.63, -4.93, 43.91], [-9.37, -6.14, 43.65], [-6.36, -7.21, 43.05], [-9.27, -3.98, 41.35], [-6.32, -5.04, 40.63], [-9.38, -6.12, 40.17], [-7.76, -6.7, 38.38], [-9.45, -3.9, 37.82], [-6.48, -4.98, 37.26], [-11.0, -5.54, 35.42], [-7.97, -6.63, 35.02], [-9.5, -3.9, 34.49], [-7.93, -4.58, 32.55], [-10.94, -5.58, 32.09], [-7.42, -7.03, 31.98], [-5.3, -1.05, 43.91], [-8.04, -2.26, 43.65], [-5.03, -3.33, 43.05], [-7.94, -0.1, 41.35], [-4.99, -1.16, 40.63], [-8.04, -2.24, 40.17], [-6.43, -2.82, 38.38], [-8.12, -0.02, 37.82], [-5.15, -1.1, 37.26], [-9.65, -1.65, 35.39], [-6.65, -2.76, 35.04], [-12.16, -11.63, 34.4], [-6.48, -0.57, 32.65], [-9.52, -1.74, 32.05], [-6.16, -2.94, 32.11]], "largest_force_eV_per_A": 0.077}, "notes_on_the_results": {"warnings": ["The joined cell has rearranged, moving an atom of Se in Sb₂Se₃ by 2.6 Å and an atom of La in LaGa₂ by 1.5 Å, and another search could end elsewhere.", "The crystals have begun to react or mix, and the values include that. These atoms have lost at least half of their shortest bonds to their own crystal, and are bonded to the other: 2 Se of Sb₂Se₃ (from Sb to La), 1 Sb of Sb₂Se₃ (from Se to Ga) and 1 Se of Sb₂Se₃ (from Sb to Ga)."]}, "run_times": ["structure search with the learned potential PET-MAD and D3 (210 atoms): 584 s on 16 vCPUs (AMD EPYC).", "r²SCAN+rVV10 potentials and edges of a bulk crystal in our DFT code (20 atoms): 27 s on 16 vCPUs (AMD EPYC).", "HSE06 band edges of a bulk crystal in our DFT code (20 atoms): 43 s on 16 vCPUs (AMD EPYC).", "r²SCAN+rVV10 relaxation of a slab in our DFT code, 3 runs (90 to 210 atoms): 225 to 1,462 s each on 16 vCPUs (AMD EPYC).", "r²SCAN+rVV10 single point of a slab in our DFT code (210 atoms): 1,262 s on 60 vCPUs (Intel Xeon).", "r²SCAN+rVV10 single point of a slab in our DFT code, 2 runs (90 to 120 atoms): 172 to 374 s each on 16 vCPUs (AMD EPYC)."]}